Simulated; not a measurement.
{"series": "Adsorption of C4F8 on hydroxylated HfO₂", "what_changes": "its form and face", "about": "These values are gathered from the members' own records, and the series may have further members that aren't given here. A pair of members is compared in the methods that have both. The methods disagree on it if two put it in opposite orders, each by more than any stated margin, and it's otherwise too close to tell if one is within that margin. Signs are counted likewise. A percentage is null where the mean size is within the margin. Agreement between methods doesn't show that they're right.", "quantities": [{"quantity": "adsorption energy, in eV", "methods_and_checks": ["Plane-wave PAW DFT, with one adsorbate in a periodic slab's cell. A learned potential proposed the poses, r²SCAN+rVV10 relaxed the best, and the other functionals took its lowest structure, which they relaxed again on metals and left as it was elsewhere, so another form may be lower in them. Each value is for the lowest structure found in which the adsorbate stays whole, counted from the clean slab and the free adsorbate, and is negative for binding. A member that reacted in every start, or in effect in its lowest structure, is missing. Reactions weren't searched for and no barrier was calculated, so a member with no remark on a lower product may be only metastable too. Members can also differ in their cell, as each one's coverage shows, and unlike surfaces in their slab's thickness and in how fully they're ended."], "members": [{"member": "hydroxylated monoclinic HfO₂(-111), with 2.3 terminal OH and 2.3 bridging OH per nm²", "note": "0.8 per nm²; F bonded to the surface's Hf at 2.60 Å; its class is unchecked against measurements", "r²SCAN+rVV10": -0.66, "rev-vdW-DF2": -0.39, "RPBE-D3": -0.2, "HSE06-D3": -0.46, "ωB97M-V": -0.65}, {"member": "hydroxylated monoclinic HfO₂(001), with 7.6 bridging OH per nm²", "note": "0.9 per nm²; F partly bonded to the surface's Hf at 2.90 Å; its class is unchecked against measurements", "r²SCAN+rVV10": -0.51, "rev-vdW-DF2": -0.32, "RPBE-D3": -0.26, "HSE06-D3": -0.38, "ωB97M-V": -0.5}, {"member": "amorphous HfO₂ with 6.7 OH per nm²", "note": "0.8 per nm²; F partly bonded to the surface's Hf at 2.94 Å, reaching below the outermost atoms; its class is unchecked against measurements", "r²SCAN+rVV10": -0.67, "rev-vdW-DF2": -0.44, "RPBE-D3": -0.37, "HSE06-D3": -0.55, "ωB97M-V": -0.68}], "agreement": {"margin": 0.05, "all methods": {"on_each_member's_sign": {"agree": 3, "disagree": 0}, "on_each_pair's_order": {"agree": 1, "disagree": 1, "too_close_to_tell": 1}}, "rev-vdW-DF2 against r²SCAN+rVV10": {"on_each_member's_sign": {"agree": 3, "disagree": 0}, "on_each_pair's_order": {"agree": 2, "disagree": 0, "too_close_to_tell": 1}, "mean_difference": 0.23, "mean_absolute_difference_as_percent_of_the_mean_size": 37.5, "mean_absolute_difference_in_changes_between_members_as_percent_of_their_mean_size": 50.0}, "RPBE-D3 against r²SCAN+rVV10": {"on_each_member's_sign": {"agree": 3, "disagree": 0}, "on_each_pair's_order": {"agree": 1, "disagree": 1, "too_close_to_tell": 1}, "mean_difference": 0.337, "mean_absolute_difference_as_percent_of_the_mean_size": 54.9, "mean_absolute_difference_in_changes_between_members_as_percent_of_their_mean_size": 131.2}, "HSE06-D3 against r²SCAN+rVV10": {"on_each_member's_sign": {"agree": 3, "disagree": 0}, "on_each_pair's_order": {"agree": 2, "disagree": 0, "too_close_to_tell": 1}, "mean_difference": 0.15, "mean_absolute_difference_as_percent_of_the_mean_size": 24.5, "mean_absolute_difference_in_changes_between_members_as_percent_of_their_mean_size": 50.0}, "ωB97M-V against r²SCAN+rVV10": {"on_each_member's_sign": {"agree": 3, "disagree": 0}, "on_each_pair's_order": {"agree": 2, "disagree": 0, "too_close_to_tell": 1}, "mean_difference": 0.00333, "mean_absolute_difference_as_percent_of_the_mean_size": 1.6, "mean_absolute_difference_in_changes_between_members_as_percent_of_their_mean_size": 12.5}}}]}